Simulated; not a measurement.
{"property": "nucleation of a metal on a surface: a small cluster, flat against heaped", "metal": "Ir", "atoms": 4, "substrate": "monolayer MoSe₂", "series": ["Ir clusters on monolayer MoSe₂, by the number of atoms", "Clusters of 4 atoms on monolayer MoSe₂, by the metal", "Clusters of 4 Ir atoms, by the substrate"], "slab": "It's one free-standing layer. Its cell has 48 atoms.", "method": "Plane-wave PAW DFT, with a dipole correction, a 2×2 k-mesh and 0.03 eV of Gaussian smearing, from which the energies are extrapolated to none. r²SCAN+rVV10 (cutoff 570 eV) chose the structures. PBEsol (420 eV) and rev-vdW-DF2 (420 eV) relaxed those again wherever they give a value, with no wider search. Each of these has its own lattice constant. HSE06+D3(BJ) (420 eV) gives single points on r²SCAN+rVV10's structures. In the DFT code each final energy had a search for lower electronic states with collinear spins, which doesn't try every magnetic order. There is no spin–orbit, zero-point or thermal term, and no vibrations were calculated. The free atom is in each method's lowest state, which needn't be the real atom's.", "search": "The learned potentials PET-MAD-S v1.6.0 and PET-OMat-S v1.0.0 (with D3) and a third one relaxed 490 random, grown and altered starts, and any that split or came within 4.3 Å of its periodic image was dropped. r²SCAN+rVV10 at 450 eV on a 1×1 k-mesh shifted off Γ began to relax 19 of their low structures, and went on with 7, of which 3 had the full settings. A potential also chose some of the relaxations' steps, but every structure here ends on DFT's own forces (at most 0.06 eV/Å, or 0.08 in the other relaxed methods).", "definitions": "A cluster is heaped if an atom sits on top of others, or stands over 1.2 Å above one and clearly further from the slab, so an upright one counts. Any other is called flat, and can be tilted, puckered or even three-dimensional. Either may be a saddle. One under which a bond of the slab has parted counts apart, as reacted. Reactions, alloying and defects weren't searched for. But for their difference, the energies are of the lower of flat and heaped, and a positive binding is a gain.", "known_errors": "This method missed our own marks against measurements. In r²SCAN+rVV10, dimers' binding on metals had a median error of 47% (0.09 eV; always guessing the measured median gives 34%), too strong in 6 of 14, with the right sign in 10 of 11 changes over 0.1 eV. Lone atoms' binding, nearly all on metals, had a median error of 26% (0.53 eV; always guessing the measured median gives 15%), too strong in 21 of 26, with the right sign in 48 of 62 changes over 0.1 eV. Whether the flat cluster of six is the lower gave the observed wetting in 50 of 59 pairs, and wrongly said 'wets' in 9 and 'does not wet' in 0, while guessing that metals alone are wetted gets 50. No nitride, silica or passivated face was among these. A search of twice the effort from another seed, on 25 random pairs of this sort, ended over 0.1 eV lower for 8 of 129 structures and as much higher for 1 (by at most 1.2 eV, or 11% of that one's binding against free atoms). It found 6 forms that the first hadn't, and missed 3. With a denser mesh (and a metal one layer thicker) or a wider sheet, the binding per atom of 12 clusters of four against free atoms moved by at most 0.09 eV (2%). Heaped less flat moved by at most 0.11 eV (10% of its mean size), but for one case whose new search missed the lowest heap, by 2.0 eV.", "doubts": ["Some of these results are doubtful; see the notes after them."], "energies_eV": {"heaped less flat, for the whole cluster (positive if flat is lower)": {"r²SCAN+rVV10": -0.82, "PBEsol": -1.54, "rev-vdW-DF2": -0.96, "HSE06+D3(BJ)": -1.06}, "binding per atom, against lone adatoms": {"r²SCAN+rVV10": 1.36, "PBEsol": 1.37, "rev-vdW-DF2": 1.35, "HSE06+D3(BJ)": 1.2}, "binding of the last atom, against a lone adatom": {"r²SCAN+rVV10": 2.18, "PBEsol": 2.34, "rev-vdW-DF2": 2.16}, "energy per atom over the bulk metal": {"r²SCAN+rVV10": 3.33, "PBEsol": 3.26, "rev-vdW-DF2": 3.2}, "binding per atom, against free atoms": {"r²SCAN+rVV10": 4.25, "PBEsol": 5.12, "rev-vdW-DF2": 4.5, "HSE06+D3(BJ)": 4.05}, "binding against two clusters, of 2 and 2 atoms": {"r²SCAN+rVV10": 3.62, "PBEsol": 4.29, "rev-vdW-DF2": 3.79, "HSE06+D3(BJ)": 3.52}}, "agreement_on_the_sign": {"heaped less flat, for the whole cluster (positive if flat is lower)": "all 4 methods agree", "binding per atom, against lone adatoms": "all 4 methods agree"}, "structures_in_r²SCAN+rVV10": {"surface_cell_ang": [[13.22, 0.0], [6.61, 11.44]], "flat": {"shape": "planar", "raised_atoms": 0, "distances_between_neighbours_ang": [2.43, 2.46, 2.46, 2.5, 2.5], "each_atom's_nearest_in_the_slab_ang": ["Se 2.34", "Se 2.35", "Se 2.30", "Se 2.34"], "heights_over_the_clean_slab's_highest_atom_but_H_ang": [2.24, 2.23, 2.24, 2.24], "largest_move_of_a_slab_atom_but_H_ang": 0.1, "bader_charge_e": -0.06, "atoms'_Hirshfeld_moments_muB": [1.1, 1.0, 0.4, 1.1], "moment_of_the_cell_muB": 4.0, "highest_filled_and_lowest_empty_level_on_the_mesh_from_the_vacuum_eV": [-5.0, -4.43], "binding_within_the_cluster_lifted_off_and_frozen_eV": 12.44, "binding_of_that_frozen_cluster_to_the_slab_eV": 3.72, "distance_to_its_periodic_image_ang": 9.7, "atoms_from_its_middle_ang": ["Ir 0.60 1.06 0.00", "Ir 1.88 -1.09 -0.01", "Ir -1.86 1.08 0.00", "Ir -0.62 -1.04 0.01"], "nearest_slab_atoms_ang": ["Se -2.38 1.38 -2.22", "Se 1.01 1.43 -2.27", "Se -0.73 -1.58 -2.27", "Se 2.60 -1.50 -2.21"]}, "heaped": {"shape": "three-dimensional", "raised_atoms": 1, "distances_between_neighbours_ang": [2.51, 2.51, 2.51, 2.78, 2.78, 2.84], "each_atom's_nearest_in_the_slab_ang": ["Se 2.35, Se 2.44, Se 2.45", "Se 2.35, Se 2.46, Se 2.46", "Se 3.62", "Se 2.35, Se 2.44, Se 2.45"], "heights_over_the_clean_slab's_highest_atom_but_H_ang": [1.25, 1.26, 3.17, 1.25], "largest_move_of_a_slab_atom_but_H_ang": 0.45, "bader_charge_e": -0.18, "atoms'_Hirshfeld_moments_muB": [0.4, 0.5, 1.3, 0.4], "moment_of_the_cell_muB": 4.0, "highest_filled_and_lowest_empty_level_on_the_mesh_from_the_vacuum_eV": [-4.49, -4.25], "binding_within_the_cluster_lifted_off_and_frozen_eV": 11.27, "binding_of_that_frozen_cluster_to_the_slab_eV": 5.71, "distance_to_its_periodic_image_ang": 10.4, "atoms_from_its_middle_ang": ["Ir -1.39 -0.84 -0.48", "Ir 1.39 -0.80 -0.47", "Ir -0.02 0.01 1.44", "Ir 0.03 1.62 -0.48"], "nearest_slab_atoms_ang": ["Se -0.01 0.01 -2.18", "Se 1.74 2.93 -1.63", "Se -1.67 -2.97 -1.63", "Se -3.38 0.02 -1.62", "Se -1.71 2.92 -1.62", "Se 3.38 0.02 -1.65", "Se 1.67 -2.94 -1.65", "Mo -1.77 -1.05 -3.42", "Mo 0.03 2.06 -3.42", "Mo 1.78 -1.03 -3.44"]}}, "states_in_HSE06+D3(BJ)": {"flat": {"moment_of_the_cell_muB": 4.0, "highest_filled_and_lowest_empty_level_on_the_mesh_from_the_vacuum_eV": [-5.12, -4.14]}, "heaped": {"moment_of_the_cell_muB": 4.0, "highest_filled_and_lowest_empty_level_on_the_mesh_from_the_vacuum_eV": [-4.57, -3.98]}, "clean slab": {"band_edges_from_the_vacuum_on_a_3x3_mesh_through_Gamma_eV": [-5.72, -3.81]}, "D3's_part_of_heaped_less_flat_which_can_jump_with_coordination_eV": -0.32}, "lone_adatom": {"binding_against_the_free_atom_eV": {"r²SCAN+rVV10": 2.89, "PBEsol": 3.75, "rev-vdW-DF2": 3.15, "HSE06+D3(BJ)": 2.85}, "in_r²SCAN+rVV10": {"each_atom's_nearest_in_the_slab_ang": ["Se 2.33, Se 2.34, Se 2.34"], "heights_over_the_clean_slab's_highest_atom_but_H_ang": [1.14], "largest_move_of_a_slab_atom_but_H_ang": 0.23, "bader_charge_e": -0.07, "atoms'_Hirshfeld_moments_muB": [0.6], "moment_of_the_cell_muB": 1.0, "highest_filled_and_lowest_empty_level_on_the_mesh_from_the_vacuum_eV": [-4.99, -4.67]}}, "free_atom's_unpaired_electrons": {"r²SCAN+rVV10": 3.0, "PBEsol": 3.0, "rev-vdW-DF2": 3.0, "HSE06+D3(BJ)": 3.0}, "bulk_metal_cohesive_energy_eV": {"r²SCAN+rVV10": 7.58, "PBEsol": 8.38, "rev-vdW-DF2": 7.71}, "clean_slab_in_r²SCAN+rVV10": {"band_edges_from_the_vacuum_on_a_3x3_mesh_through_Gamma_eV": [-5.58, -4.01]}, "other_runs": "Those of the lone adatom, the clean slab and the other references are in this pair's record of two atoms, and each smaller cluster's in its own.", "notes_on_the_results": {"doubts": ["With 1 and 2 Ir a reacted structure lies lower in r²SCAN+rVV10, so the intact ones that the energies use are only metastable.", "The program questioned the state or energy of the heaped cluster in HSE06+D3(BJ) (unconfirmed_state)."]}, "run_times": ["relaxations with a learned potential, and not DFT, 5 runs (52 atoms): 1 to 20 s each on one shared H100.", "search for a cluster's structures on the learned potential PET-MAD-S v1.6.0 (52 atoms): 185 s on 8 vCPUs (AMD EPYC).", "search for a cluster's structures on the learned potential PET-OMat-S v1.0.0 (52 atoms): 222 s on 8 vCPUs (AMD EPYC).", "r²SCAN+rVV10 points of a first look at a cluster, in the DFT code, 8 runs (52 atoms): 271 to 1,152 s each on 8 vCPUs (AMD EPYC, Intel Xeon).", "r²SCAN+rVV10 points of a first look at a cluster (first steps chosen on PET-MAD-S v1.6.0, corrected to them), in the DFT code, 6 runs (52 atoms): 183 to 1,045 s each on 8 vCPUs (AMD EPYC, Intel Xeon).", "r²SCAN+rVV10 points of a first look at a cluster (first steps chosen on PET-OMat-S v1.0.0, corrected to them), in the DFT code, 5 runs (52 atoms): 192 to 855 s each on 8 vCPUs (AMD EPYC, Intel Xeon).", "r²SCAN+rVV10 points that relax a cluster, in the DFT code, 5 runs (52 atoms): 107 to 1,268 s each on 8 vCPUs (Intel Xeon).", "r²SCAN+rVV10 points that relax a cluster (first steps chosen on PET-MAD-S v1.6.0, corrected to them), in the DFT code (52 atoms): 750 s on 8 vCPUs (Intel Xeon).", "r²SCAN+rVV10 points that relax a cluster (first steps chosen on PET-OMat-S v1.0.0, corrected to them), in the DFT code (52 atoms): 208 s on 8 vCPUs (Intel Xeon).", "r²SCAN+rVV10 points that relax a cluster, with the search for lower states, in the DFT code, 2 runs (52 atoms): 1,311 to 1,462 s each on 16 vCPUs (AMD EPYC 9755, Intel Xeon).", "r²SCAN+rVV10 points that relax a cluster, with the search for lower states (first steps chosen on PET-MAD-S v1.6.0, corrected to them), in the DFT code (52 atoms): 1,253 s on 16 vCPUs (AMD EPYC).", "PBEsol points that relax a cluster, with the search for lower states, in the DFT code, 2 runs (52 atoms): 437 to 461 s each on 16 vCPUs (Intel Xeon, Intel Xeon 6975P-C).", "rev-vdW-DF2 points that relax a cluster, with the search for lower states, in the DFT code, 2 runs (52 atoms): 712 to 1,013 s each on 16 vCPUs (Intel Xeon).", "HSE06+D3(BJ) single point of a cluster on its slab, with the search for lower states, in the DFT code, 2 runs (52 atoms): 5,383 to 7,393 s each on 32 vCPUs (AMD EPYC 9755).", "r²SCAN+rVV10 single points of a cluster lifted off its slab, with the search for lower states, in the DFT code, 2 runs (4 atoms): 513 to 794 s each on 8 vCPUs (Intel Xeon)."]}